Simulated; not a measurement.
{"film": "amorphous InGaZnO₄ of low density (4.75 g/cm³)", "defect": "one added F", "series": "Added F atoms in amorphous InGaZnO₄ of low density (4.75 g/cm³), from site to site", "method": "Plane-wave PAW DFT in our DFT code, at the one k-point (¼, ¼, ¼) and at the film's own fixed lattice. r²SCAN found the structures, with the middle of a smooth cutoff at 330 eV in the searches and then at 540 eV. HSE06, DD-PBE0 and HISS are single points at those structures, at 510 eV. DD-PBE0 has 1/ε∞ = 0.337 of exact exchange, by the film's calculated ε∞, and HISS is a double range-separated hybrid. An even number of electrons was relaxed without spin, and then tested for a lower magnetic state in r²SCAN, but not in the hybrids. \"HSE06, relaxed\" is no single point, but has each structure converged again in HSE06. At each charge DFT relaxed starting structures about the site. Where a first round of those gave a form of the wanted sort, with an even number of electrons, a learned potential proposed more. The lowest form of that sort was taken, which needn't be the lowest in the cell. Where hops were searched, it then settled, step by step, into any lower minimum that it reaches with its charge kept, either over less than 0.2 eV or, if that minimum is no hop away, by a way no higher than its lowest hop. The film wasn't annealed about it. Only the ion F⁻ was searched, between the film's atoms or in the place of an O that it pushes out. The first starts lay within about 3.5 Å of the chosen O, and were followed wherever they relaxed to. A hop moves the defect by over 1.5 Å, or changes which anions are bonded to each other. It keeps its charge all the way, and in r²SCAN has a barrier back of at least 0.15 eV. Ways on which the charge leaves for a band weren't aimed at, and don't count. A move of under 2.5 Å counts only if the ion both loses a metal and gains one. Changing places with an O was hardly searched. A hop may only cross the void that it's in, and leaving that can take several times as much, so the lowest doesn't show how mobile it is. A hop's barrier is r²SCAN's highest saddle over the start, with no zero-point energy or correction for images. Where it has several, those within 0.1 eV of that one were tested too, and some lower ones, as where its prefactor is large. Its rate adds the waiting time over any of them that lengthens the wait by a quarter or more in some method. An untested one may still be the slowest. A rate is along that one way, and counts no time in any minimum but the start. A hop's end may fall further. A single hop may be undone, so these aren't the activation energies of diffusion. Climbing-image nudged elastic bands (NEBs) ran towards the likeliest neighbouring minima. A saddle was sought at each hump, and any that converged was relaxed down both sides, until saddles, or NEBs with no hump, joined the two ends, or a few rounds had run. The lowest hops found are given, with each sort of end in turn. Rates are from harmonic transition-state theory with quantum modes and no thermal expansion, times Skodje and Truhlar's tunnelling factor for a parabolic barrier. A prefactor is one saddle's rate divided by exp(−barrier/kT), so it includes the zero-point energy, which the barrier leaves out. Every method's rate has r²SCAN's prefactor, in which any other mode within 15 cm⁻¹ of zero counts as 15. The modes are the whole cell's, at the lower cutoff. Structures and charges are r²SCAN's. A way that was still unjoined after a few rounds of NEBs was dropped, unless those put it under every joined hop, in which case more were run. In, Ga and Zn count as bonded to O, F or N within 2.65, 2.35 and 2.5 Å, and to Cl within 0.35 more. Two anions are bonded within 2.1 Å, or 2.3 with Cl. A metal's count of O leaves out an added O₂. Its bond to O is broken or made if it passes that length by 0.15 Å on both sides.", "film's_making": "The film is modelled by 8 cubic, periodic and stoichiometric cells of 168 atoms, with no surface and no hydrogen of their own. A learned potential cooled each from a melt, at 10 K/ps from 1,900 to 700 K, in a swollen box that it then released, which left it less dense, with wider voids. r²SCAN relaxed the cells to zero pressure, though a cube keeps a shear stress of about 1 GPa, and aged them: it put a vacancy (neutral, and +2) or a proton at each O, or a hydride beside each metal atom, relaxed, undid that and relaxed again, and kept any form that was over 0.04 eV lower with no O–O or metal–metal bond. A wider search can still find lower ones. A sputtered or ALD film isn't made so, and its structure may differ.", "known_errors": "At 14 sites of seven such defects in two compositions, r²SCAN's search was repeated with about twice the starts and paths. Two, of F and Cl in an O's place, found lower starts and hadn't ended. Of the others' 14 lowest barriers, eight stayed within 0.05 eV, and six fell, by 3 to 23%, so a lower hop is often missed. Converged again in cells four times as large, in r²SCAN at the lower cutoff, 13 barriers moved by 0.06 eV (root mean square; 4% of their mean), and one of them by about 20%. Another, which moves 26 atoms, didn't converge there. At the same structures, 94 r²SCAN barriers, none of them O₂'s, differed in VASP by 0.05 eV (root mean square; 4% of their mean), and the oxide ion's by 9%. Against the RPA at the same structures, 131 barriers of F, Cl, N₂ and the oxide ion differed by 8% in r²SCAN, 4% in HSE06, 5% in DD-PBE0 and 14% in HISS (root mean squares, over their mean of 1.3 eV). These defects' prefactors weren't tested, and nor was the harmonic approximation.", "lab_check": "We know of no measured barrier or rate that is surely this defect's, so these values are unchecked.", "cell": {"atoms": "In24 Ga24 Zn24 O96", "side_Å": 13.92, "film's_density_g/cm³": 4.75}, "site": "cell 1, site 149, an O that was chosen at random, apart from its cell's others", "charges": [{"charge": "−1", "start": {"it_is": "a fluoride ion", "its_anions": [{"atom": "F", "its_metals_(and_how_many_O_each_has)": "In at 2.14 Å (4 O), In at 2.22 Å (5 O)", "Bader_charge_e": -0.78}]}, "search": "21 relaxations at neighbouring places, 23 NEBs and 27 saddles, some of which may be the same", "hops": [{"hop": "F moves to another place", "its_move_Å": 1.71, "its_metals": {"kept": "In", "lost": "In", "gained": "Zn"}, "saddles_on_the_way": 2, "film's_change": {"furthest_move": "F by 1.71 Å", "move_over_0.5_Å": "1 F, 2 In, 1 O and 1 Zn", "bonds_broken": "2 In–O", "bonds_made": "2 In–O"}, "saddle": {"its_unstable_mode_moves_most": "F", "its_anions": [{"atom": "F", "its_metals_(and_how_many_O_each_has)": "In at 2.03 Å (5 O)", "Bader_charge_e": -0.78}], "atoms_within_3.5_Å_of_the_moving_F_xyz": "F 0.00 0.00 0.00; In 1.79 -0.77 0.54; O 0.58 -2.60 0.76; Zn -0.84 -2.12 1.83; O 1.51 -0.28 2.55; O 2.96 0.92 -0.12", "imaginary_wavenumber_cm⁻¹": 78}, "end": {"it_is": "a fluoride ion", "its_anions": [{"atom": "F", "its_metals_(and_how_many_O_each_has)": "Zn at 1.99 Å (3 O), In at 2.22 Å (5 O)", "Bader_charge_e": -0.77}]}, "end_over_the_start_eV": {"r²SCAN": 0.08, "HSE06": -0.01, "DD-PBE0": -0.1, "HISS": -0.14, "HSE06, relaxed": -0.01}, "barrier_eV": {"r²SCAN": 0.34, "HSE06": 0.21, "DD-PBE0": 0.11, "HISS": 0.05, "HSE06, relaxed": 0.21}, "barrier's_range_across_methods": {"eV": 0.29, "percent_of_their_mean": 158}, "zero-point_change_eV": 0.05, "rates": {"100 °C": {"prefactor_THz": 0.75, "log10_of_the_rate_per_second": {"r²SCAN": 7.3, "HSE06": 9.0, "DD-PBE0": 10.4, "HSE06, relaxed": 9.0}, "range_in_decades": 3.0}, "250 °C": {"prefactor_THz": 1.0, "log10_of_the_rate_per_second": {"r²SCAN": 8.8, "HSE06": 10.0, "DD-PBE0": 10.9, "HSE06, relaxed": 9.9}, "range_in_decades": 2.2}, "400 °C": {"prefactor_THz": 1.2, "log10_of_the_rate_per_second": {"r²SCAN": 9.6, "HSE06": 10.5, "HSE06, relaxed": 10.5}, "range_in_decades": 0.9}}, "notes": ["No rate is given where the highest saddle counted, with its zero-point energy, is under 2kT, or where it would pass kT/h, as the theory then fails."]}, {"hop": "F moves to another place", "its_move_Å": 3.29, "its_metals": {"kept": "none", "lost": "In2", "gained": "InZn"}, "saddles_on_the_way": 2, "film's_change": {"furthest_move": "F by 3.29 Å", "move_over_0.5_Å": "1 F, 2 In, 2 O and 1 Zn", "bonds_broken": "2 In–O and 1 Zn–O", "bonds_made": "2 In–O and 1 Zn–O"}, "saddle": {"its_unstable_mode_moves_most": "F", "its_anions": [{"atom": "F", "its_metals_(and_how_many_O_each_has)": "In at 2.26 Å (5 O), Zn at 2.48 Å (4 O), In at 2.49 Å (5 O)", "Bader_charge_e": -0.81}], "atoms_within_3.5_Å_of_the_moving_F_xyz": "F 0.00 0.00 0.00; In 2.11 -0.69 0.43; Zn 1.22 1.01 -1.91; O 2.09 1.33 -0.09; In 0.70 1.93 1.40; O 1.39 0.08 2.48; O 1.60 -2.10 -1.30; O 1.42 -2.45 1.41; O -0.88 -3.08 -0.64; O -0.66 3.21 0.45; In -0.13 -2.24 -2.60; Ga 0.85 -3.34 -0.06", "imaginary_wavenumber_cm⁻¹": 108}, "end": {"it_is": "a fluoride ion", "its_anions": [{"atom": "F", "its_metals_(and_how_many_O_each_has)": "Zn at 2.06 Å (4 O), In at 2.14 Å (6 O)", "Bader_charge_e": -0.79}]}, "end_over_the_start_eV": {"r²SCAN": 0.53, "HSE06": 0.47, "DD-PBE0": 0.37, "HISS": 0.33, "HSE06, relaxed": 0.46}, "barrier_eV": {"r²SCAN": 0.91, "HSE06": 0.9, "DD-PBE0": 0.84, "HISS": 0.85, "HSE06, relaxed": 0.91}, "barrier's_range_across_methods": {"eV": 0.07, "percent_of_their_mean": 8}, "zero-point_change_eV": 0.04, "rates": {"100 °C": {"prefactor_THz": 0.53, "log10_of_the_rate_per_second": {"r²SCAN": -0.6, "HSE06": -0.5, "DD-PBE0": 0.4, "HISS": 0.2, "HSE06, relaxed": -0.5}, "range_in_decades": 1.0}, "250 °C": {"prefactor_THz": 0.66, "log10_of_the_rate_per_second": {"r²SCAN": 3.0, "HSE06": 3.1, "DD-PBE0": 3.7, "HISS": 3.6, "HSE06, relaxed": 3.1}, "range_in_decades": 0.7}, "400 °C": {"prefactor_THz": 0.72, "log10_of_the_rate_per_second": {"r²SCAN": 5.0, "HSE06": 5.1, "DD-PBE0": 5.6, "HISS": 5.5, "HSE06, relaxed": 5.1}, "range_in_decades": 0.6}}}], "barriers_of_the_other_hops_that_were_found,_in_r²SCAN_at_the_lower_cutoff_eV": [1.09, 1.4, 1.54]}], "note_on_the_runs": "A run of rough relaxations has up to four, with the time of all and the steps of the longest.", "run_times": ["rough r²SCAN relaxations of a search, in our DFT code, 6 runs (169 atoms): 338 to 1,675 s each on 4 vCPUs (AMD EPYC, Intel Xeon).", "rough r²SCAN bands, with their saddles and descents, in our DFT code, 23 runs (169 atoms): 274 to 13,005 s each on 4 vCPUs (AMD EPYC, Intel Xeon).", "r²SCAN saddle search and single point, in our DFT code, 2 runs (169 atoms): 300 to 401 s each on 8 vCPUs (AMD EPYC, AMD EPYC 9755).", "single points in HSE06, DD-PBE0, HISS, with the search for lower states, in our DFT code, 4 runs (169 atoms): 43 to 99 s each on one H100.", "HSE06 saddle search and single point, in our DFT code, 2 runs (169 atoms): 32 to 41 s each on one H100.", "r²SCAN relaxation and single point, in our DFT code, 2 runs (169 atoms): 259 to 291 s each on 8 vCPUs (AMD EPYC 9755).", "HSE06 relaxation and single point, in our DFT code, 2 runs (169 atoms): 24 to 25 s each on one H100.", "the whole cell's rough r²SCAN force constants, by finite differences, in our DFT code, 4 runs (169 atoms): 231 to 359 s each on one H100.", "single points in r²SCAN, HSE06, DD-PBE0, HISS, with the search for lower states, in our DFT code, 2 runs (169 atoms): 52 to 69 s each on one H100."]}